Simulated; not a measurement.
{"subject": "Diffusion of the N vacancy along the (10-11) twin boundary of TaN (WC type)", "series": ["Vacancies, alone or with a guest, diffusing along the (10-11) twin boundary of TaN (WC type), in which the moving element changes", "Diffusion of the N vacancy along grain boundaries of TaN (WC type), in which the boundary changes"], "method": "Plane-wave PAW r²SCAN, at a cutoff of 510 eV, with no spin–orbit coupling, zero-point energy, tunnelling or entropy. The periodic cell has 256 sites and one defect, 9.7 Å from its images. Its size is fixed, as are the atoms at its second boundary, 15.5 Å away. The perfect crystal's cell has 128 sites, and meshes that are about as dense. A learned potential proposed the defect's forms and the hops between them, some of several atoms at once, within about 4.5 Å of the boundary. An optimiser of ours then relaxed on r²SCAN's forces the forms that might be lowest, and the forms and saddles of the lowest routes, aiming at 0.03 eV/Å, on 4 k-points and with a Gaussian smearing of 0.25 eV. Those runs had no spin. Hops in which atoms pass from site to site in a ring round the cell were left out. Each relaxed hop was traced from end to end, in steps that move no atom by more than about 1 Å, so a short one may have no points but its ends and its top. No frequencies were calculated. Each energy is a single point on 21 k-points, with a search for lower electronic states, extrapolated from a smearing of 0.15 eV. There the program solves a few k-points and interpolates to the rest, and the search's trials take a coarser mesh. The other methods are such single points on r²SCAN's deciding structures, on 21 k-points, scaled to their own volume of TaN: PBEsol (480 eV, lengths × 0.9954) and RPBE (480 eV, lengths × 1.0098). Lengths, charges and moments are r²SCAN's. A route is a chain of hops that carries the defect on without end, at least partly along the named direction, and its migration barrier is its highest point over that defect's lowest form. Of the host's atoms only N was sent from site to site, so forms and routes with antisites weren't sought, though any that turned up count. They could raise or lower the barrier. The clean boundary has the crystal's composition, and a strongly bound defect may mean that a real one doesn't. Each migration barrier counts from the lowest state in its own cell, so where the boundary binds the mover it can have a higher one than the crystal and still carry more.", "known_errors": "In random cases without a gap, a second search, twice as hard and on another potential, changed the easiest direction's value by 0.03 eV on average (2% of the mean value), and by over 0.1 eV in 4 of 32, and the other direction's by 0.02 eV on average (1% of the mean value), and by over 0.1 eV in 3 of 32. In tests, mostly of metals' grain boundaries, a new search in a cell of about twice the area changed the easiest direction's value by 0.15 eV on average (8% of the mean value), and by over 0.1 eV in 7 of 12, and the other direction's by 0.13 eV on average (6% of the mean value), and by over 0.1 eV in 3 of 11. One ordered boundary or interface at 0 K isn't a real one, which is more disordered and has many routes.", "lab_check": "Too few measurements could be compared to pass or fail our migration barriers in conducting compounds. The mean error of r²SCAN was 1.56 eV for 3 loosely measured activation energies of guests in films of TiN (205% of their size, with all of ours too high). Such measurements disagree widely, and a film may have open gaps between its grains.", "clean_boundary": {"method": "r²SCAN", "crystal": "WC type", "disorientation_deg": 82.79, "energy_J_m2": 1.628, "excess_volume_A": 0.28, "work_of_separation_J_m2": 4.86, "roomiest_hole_radius_A": 2.07, "roomiest_hole_radius_in_the_bulk_A": 1.84, "repeat_in_coincidence_cells": 1, "found_by": "A search of 859 trials on interatomic potentials, ranked by the learned PET-MAD, varied the grains' slide, the boundary's number of atoms and its repeat, at the crystal's composition. r²SCAN relaxed the lowest candidates, and this is the lowest of those that ended soundly, or the simplest that ties with it."}, "in_the_perfect_crystal": [{"defect": "the N vacancy", "searched": {"PET-MAD": {"starts": 5, "forms": 2, "paths": 7}, "r²SCAN": {"forms": 2, "paths": 1}}, "forms": [{"form": "A", "emptiest_N_site_before_it_was_emptied": {"neighbours_A": {"Ta": [2.23, 2.23, 2.23, 2.23, 2.23, 2.23]}, "next_atom_beyond_those_A": 2.88, "Voronoi_volume_A3": 10.8}, "nearest_atom_to_that_site_now_A": 2.24, "over_the_lowest_form_eV": {"r²SCAN": 0.0}}, {"form": "B", "emptiest_N_site_before_it_was_emptied": {"neighbours_A": {"Ta": [2.23, 2.23, 2.23, 2.23, 2.23, 2.23]}, "next_atom_beyond_those_A": 2.88, "Voronoi_volume_A3": 10.8}, "nearest_atom_to_that_site_now_A": 2.21, "host_atoms_well_off_their_sites": 1, "over_the_lowest_form_eV": {"r²SCAN": 6.83}}], "main_hops": [{"hop": 1, "between_forms": ["A", "A"], "atoms_that_move_A": [["N", 2.92]], "N_at_the_top": {"neighbours_A": {"Ta": [2.04, 2.04, 2.23, 2.24, 2.45, 2.45], "N": [2.24]}, "next_atom_beyond_those_A": 3.07, "Voronoi_volume_A3": 11.2, "Bader_charge_e": -1.74}, "top_over_its_two_ends_eV": {"r²SCAN": [4.31, 4.31]}, "top_over_the_lowest_form_eV": {"r²SCAN": 4.31}}], "lowest_route_in_any_direction": {"hops_in_a_repeat": 1, "repeat_A": 2.94, "highest_hop": 1, "migration_barrier_eV": {"r²SCAN": 4.31, "PBEsol": 3.9, "RPBE": 3.77}}}], "at_the_boundary": [{"defect": "the N vacancy", "searched": {"PET-MAD": {"starts": 20, "forms": 11, "paths": 137}, "r²SCAN": {"forms": 8, "paths": 5, "further_tops_looked_at": 2}}, "forms": [{"form": "A", "emptiest_N_site_before_it_was_emptied": {"height_A": 0.88, "neighbours_A": {"Ta": [2.06, 2.08, 2.13, 2.13, 2.31]}, "next_atom_beyond_those_A": 2.71, "Voronoi_volume_A3": 11.1}, "nearest_atom_to_that_site_now_A": 2.03, "over_the_lowest_form_eV": {"r²SCAN": 0.0}}, {"form": "B", "emptiest_N_site_before_it_was_emptied": {"height_A": 1.44, "neighbours_A": {"Ta": [2.16, 2.2, 2.2, 2.27, 2.27, 2.48]}, "next_atom_beyond_those_A": 2.85, "Voronoi_volume_A3": 11.6}, "nearest_atom_to_that_site_now_A": 2.16, "over_the_lowest_form_eV": {"r²SCAN": 0.13}}, {"form": "C", "emptiest_N_site_before_it_was_emptied": {"height_A": 0.88, "neighbours_A": {"Ta": [2.06, 2.08, 2.13, 2.13, 2.31]}, "next_atom_beyond_those_A": 2.71, "Voronoi_volume_A3": 11.1}, "nearest_atom_to_that_site_now_A": 1.81, "host_atoms_well_off_their_sites": 1, "over_the_lowest_form_eV": {"r²SCAN": 1.07}}, {"form": "D", "emptiest_N_site_before_it_was_emptied": {"height_A": 3.37, "neighbours_A": {"Ta": [2.21, 2.21, 2.23, 2.23, 2.23, 2.25]}, "next_atom_beyond_those_A": 2.85, "Voronoi_volume_A3": 10.8}, "nearest_atom_to_that_site_now_A": 2.22, "over_the_lowest_form_eV": {"r²SCAN": 1.1}}, {"form": "E", "emptiest_N_site_before_it_was_emptied": {"height_A": 2.62, "neighbours_A": {"Ta": [2.22, 2.23, 2.23, 2.24, 2.24, 2.25]}, "next_atom_beyond_those_A": 2.71, "Voronoi_volume_A3": 10.8}, "nearest_atom_to_that_site_now_A": 2.24, "over_the_lowest_form_eV": {"r²SCAN": 1.15}}, {"form": "F", "emptiest_N_site_before_it_was_emptied": {"height_A": 1.44, "neighbours_A": {"Ta": [2.16, 2.2, 2.2, 2.27, 2.27, 2.48]}, "next_atom_beyond_those_A": 2.85, "Voronoi_volume_A3": 11.6}, "nearest_atom_to_that_site_now_A": 1.8, "host_atoms_well_off_their_sites": 1, "over_the_lowest_form_eV": {"r²SCAN": 1.88}}, {"form": "G", "emptiest_N_site_before_it_was_emptied": {"height_A": 0.88, "neighbours_A": {"Ta": [2.06, 2.08, 2.13, 2.13, 2.31]}, "next_atom_beyond_those_A": 2.71, "Voronoi_volume_A3": 11.1}, "nearest_atom_to_that_site_now_A": 2.03, "host_atoms_well_off_their_sites": 1, "over_the_lowest_form_eV": {"r²SCAN": 2.37}}, {"form": "H", "emptiest_N_site_before_it_was_emptied": {"height_A": 1.44, "neighbours_A": {"Ta": [2.16, 2.2, 2.2, 2.27, 2.27, 2.48]}, "next_atom_beyond_those_A": 2.85, "Voronoi_volume_A3": 11.6}, "nearest_atom_to_that_site_now_A": 2.21, "host_atoms_well_off_their_sites": 1, "over_the_lowest_form_eV": {"r²SCAN": 2.48}}], "main_hops": [{"hop": 1, "between_forms": ["A", "C"], "atoms_that_move_A": [["N", 1.84]], "N_at_the_top": {"height_A": 0.66, "neighbours_A": {"Ta": [2.0, 2.08, 2.12]}, "next_atom_beyond_those_A": 2.36, "Voronoi_volume_A3": 12.1, "Bader_charge_e": -1.66}, "top_over_its_two_ends_eV": {"r²SCAN": [2.07, 1.0]}, "top_over_the_lowest_form_eV": {"r²SCAN": 2.07}}, {"hop": 2, "between_forms": ["A", "G"], "atoms_that_move_A": [["N", 1.89]], "N_at_the_top": {"height_A": 0.5, "neighbours_A": {"Ta": [1.98, 2.08, 2.2, 2.36, 2.53], "N": [2.34]}, "next_atom_beyond_those_A": 2.66, "Voronoi_volume_A3": 11.5, "Bader_charge_e": -1.67}, "top_over_its_two_ends_eV": {"r²SCAN": [2.68, 0.31]}, "top_over_the_lowest_form_eV": {"r²SCAN": 2.68}}, {"hop": 3, "between_forms": ["H", "B"], "atoms_that_move_A": [["N", 2.15]], "N_at_the_top": {"height_A": 0.44, "neighbours_A": {"Ta": [1.97, 2.0]}, "next_atom_beyond_those_A": 2.29, "Voronoi_volume_A3": 11.5, "Bader_charge_e": -1.61}, "top_over_its_two_ends_eV": {"r²SCAN": [0.53, 2.88]}, "top_over_the_lowest_form_eV": {"r²SCAN": 3.01}}, {"hop": 4, "between_forms": ["A", "H"], "atoms_that_move_A": [["N", 2.28]], "N_at_the_top": {"height_A": 0.58, "neighbours_A": {"Ta": [2.0, 2.03, 2.31, 2.44, 2.45, 2.52], "N": [2.35, 2.54]}, "next_atom_beyond_those_A": 3.06, "Voronoi_volume_A3": 11.5, "Bader_charge_e": -1.67}, "top_over_its_two_ends_eV": {"r²SCAN": [3.09, 0.61]}, "top_over_the_lowest_form_eV": {"r²SCAN": 3.09}}, {"hop": 5, "between_forms": ["G", "B"], "atoms_that_move_A": [["N", 2.13]], "N_at_the_top": {"height_A": 0.12, "neighbours_A": {"Ta": [1.87, 1.98, 2.02]}, "next_atom_beyond_those_A": 2.47, "Voronoi_volume_A3": 12.9, "Bader_charge_e": -1.58}, "top_over_its_two_ends_eV": {"r²SCAN": [1.47, 3.7]}, "top_over_the_lowest_form_eV": {"r²SCAN": 3.83}}], "lowest_route_along_[1-210]": {"hops_in_a_repeat": 2, "repeat_A": {"[1-210]": 2.94, "[10-1-2]": 0.0}, "highest_hop": 1, "migration_barrier_eV": {"r²SCAN": 2.07, "PBEsol": 1.89, "RPBE": 1.85}}, "lowest_route_along_[10-1-2]": {"hops_in_a_repeat": 4, "repeat_A": {"[1-210]": 1.47, "[10-1-2]": 3.84}, "highest_hop": 5, "migration_barrier_eV": {"r²SCAN": 3.83, "PBEsol": 3.92, "RPBE": 3.46}}}], "result": {"in the perfect crystal": {"migration_barrier_eV": {"r²SCAN": 4.31, "PBEsol": 3.9, "RPBE": 3.77}}, "along [1-210]": {"migration_barrier_eV": {"r²SCAN": 2.07, "PBEsol": 1.89, "RPBE": 1.85}}, "along [10-1-2]": {"migration_barrier_eV": {"r²SCAN": 3.83, "PBEsol": 3.92, "RPBE": 3.46}}, "segregation_energy_eV_negative_if_bound": {"r²SCAN": -1.36, "PBEsol": -1.36, "RPBE": -1.23}, "easiest_top_over_the_lowest_state_in_the_perfect_crystal_eV": {"r²SCAN": 0.71, "PBEsol": 0.53, "RPBE": 0.62}, "easiest_direction_less_the_perfect_crystal_eV": {"r²SCAN": -2.24, "PBEsol": -2.01, "RPBE": -1.92}, "agreement": "The methods agree on the sign. In r²SCAN, PBEsol and RPBE the migration barrier is lower along the boundary. They span 0.32 eV, or 14% of the largest.", "with_the_segregation_energy_counted": {"about": "That difference plus the segregation energy is the change in the activation energy of the flux that this defect carries, while it's dilute and in equilibrium with the perfect crystal. A strongly bound one soon fills its sites, and then gains less. Another defect may carry more.", "easiest_direction_less_the_perfect_crystal_eV": {"r²SCAN": -3.6, "PBEsol": -3.37, "RPBE": -3.14}, "agreement": "The methods agree on the sign. In r²SCAN, PBEsol and RPBE that flux has a lower activation energy along the boundary. They span 0.46 eV, or 13% of the largest."}, "log10_rates": {"about": "The common logarithm of (kT/h) exp(−E/kT), per second, with that migration barrier as E. The prefactor is assumed, and entropies and correlation are left out, so it may be off by a few powers of ten. It's for a defect that is already there.", "at_100_C": {"easiest direction": {"r²SCAN": -15.1, "PBEsol": -12.6, "RPBE": -12.1, "spread": 3.0}, "perfect crystal": {"r²SCAN": -45.3, "PBEsol": -39.8, "RPBE": -38.0, "spread": 7.3}}, "at_400_C": {"easiest direction": {"r²SCAN": -2.4, "PBEsol": -1.0, "RPBE": -0.7, "spread": 1.7}, "perfect crystal": {"r²SCAN": -19.1, "PBEsol": -16.1, "RPBE": -15.1, "spread": 4.0}}}}, "structures": {"of": "the N vacancy, at the boundary, relaxed in r²SCAN", "cell_A": [[5.873, 7.6913, 0.0], [-5.873, 7.6913, 0.0], [0.0, 0.0, 31.0727]], "boundary_at_z_A": 15.54, "symbols": "Ta Ta Ta Ta Ta Ta Ta Ta Ta Ta Ta Ta Ta Ta Ta Ta N N N N N N N N N N N N N N N N Ta Ta Ta Ta Ta Ta Ta Ta Ta Ta Ta Ta Ta Ta Ta Ta Ta Ta Ta Ta Ta Ta Ta Ta Ta Ta Ta Ta Ta Ta Ta Ta Ta Ta Ta Ta Ta Ta Ta Ta Ta Ta Ta Ta Ta Ta Ta Ta Ta Ta Ta Ta Ta Ta Ta Ta Ta Ta Ta Ta Ta Ta Ta Ta Ta Ta Ta Ta Ta Ta Ta Ta Ta Ta Ta Ta Ta Ta Ta Ta Ta Ta Ta Ta Ta Ta Ta Ta Ta Ta Ta Ta Ta Ta Ta Ta Ta Ta Ta Ta Ta Ta Ta Ta Ta Ta Ta Ta Ta Ta Ta Ta N N N N N N N N N N N N N N N N N N N N N N N N N N N N N N N N N N N N N N N N N N N N N N N N N N N N N N N N N N N N N N N N N N N N N N N N N N N N N N N N N N N N N N N N N N N N N N N N N N N N N N N N N N N N N N N", "lowest_form_A": [[2.2, 0.92, 1.12], [-0.73, 2.7, 30.06], [0.73, 4.76, 1.12], [-2.2, 6.55, 30.06], [-0.73, 8.61, 1.12], [-3.67, 10.39, 30.06], [3.67, 4.76, 1.12], [0.73, 6.55, 30.06], [2.2, 8.61, 1.12], [-0.73, 10.39, 30.06], [0.73, 12.45, 1.12], [-2.2, 14.24, 30.06], [5.14, 8.61, 1.12], [2.2, 10.39, 30.06], [3.67, 12.45, 1.12], [0.73, 14.24, 30.06], [-0.73, 3.06, 1.44], [2.2, 0.39, 30.19], [-2.2, 6.9, 1.44], [0.73, 4.24, 30.19], [-3.67, 10.75, 1.44], [-0.73, 8.08, 30.19], [0.73, 6.9, 1.44], [3.67, 4.24, 30.19], [-0.73, 10.75, 1.44], [2.2, 8.08, 30.19], [-2.2, 14.59, 1.44], [0.73, 11.93, 30.19], [2.2, 10.75, 1.44], [5.14, 8.08, 30.19], [0.73, 14.59, 1.44], [3.67, 11.93, 30.19], [0.73, 2.59, 3.02], [0.73, 0.43, 4.94], [-0.73, 2.11, 6.85], [0.73, 3.8, 8.76], [0.74, 1.63, 10.67], [-0.73, 3.3, 12.6], [2.2, 1.13, 14.52], [-0.73, 2.97, 16.63], [0.73, 1.27, 18.54], [0.74, 3.42, 20.47], [2.2, 1.74, 22.38], [0.73, 0.05, 24.29], [0.73, 2.21, 26.2], [2.2, 0.51, 28.11], [-0.73, 6.44, 3.02], [-0.73, 4.28, 4.94], [-2.2, 5.96, 6.85], [-0.73, 7.64, 8.76], [-0.73, 5.47, 10.68], [-2.2, 7.16, 12.59], [0.72, 4.96, 14.58], [-2.2, 6.79, 16.66], [-0.73, 5.11, 18.55], [-0.73, 7.27, 20.47], [0.74, 5.58, 22.38], [-0.73, 3.89, 24.29], [-0.73, 6.06, 26.2], [0.73, 4.36, 28.11], [-2.2, 10.28, 3.02], [-2.2, 8.12, 4.94], [-3.67, 9.8, 6.85], [-2.2, 11.49, 8.76], [-2.2, 9.32, 10.67], [-3.68, 11.02, 12.58], [-0.73, 8.83, 14.52], [-3.68, 10.64, 16.64], [-2.2, 8.96, 18.55], [-2.2, 11.11, 20.47], [-0.73, 9.43, 22.38], [-2.2, 7.74, 24.29], [-2.2, 9.9, 26.2], [-0.73, 8.2, 28.11], [2.2, 6.44, 3.02], [2.2, 4.28, 4.94], [0.73, 5.96, 6.85], [2.2, 7.64, 8.76], [2.2, 5.48, 10.67], [0.73, 7.16, 12.59], [3.67, 4.99, 14.52], [0.74, 6.79, 16.66], [2.2, 5.11, 18.55], [2.2, 7.27, 20.47], [3.67, 5.58, 22.38], [2.2, 3.89, 24.29], [2.2, 6.06, 26.2], [3.67, 4.36, 28.11], [0.73, 10.28, 3.02], [0.73, 8.12, 4.94], [-0.73, 9.8, 6.85], [0.74, 11.49, 8.76], [0.74, 9.32, 10.67], [-0.73, 11.01, 12.58], [2.21, 8.82, 14.52], [-0.73, 10.63, 16.65], [0.74, 8.96, 18.55], [0.74, 11.11, 20.47], [2.2, 9.43, 22.38], [0.74, 7.74, 24.29], [0.74, 9.9, 26.2], [2.2, 8.2, 28.11], [-0.73, 14.13, 3.02], [-0.73, 11.97, 4.94], [-2.2, 13.65, 6.85], [-0.73, 15.33, 8.76], [-0.73, 13.17, 10.66], [-2.2, 14.86, 12.58], [0.74, 12.68, 14.52], [-2.2, 14.48, 16.65], [-0.73, 12.8, 18.55], [-0.73, 14.96, 20.47], [0.74, 13.27, 22.38], [-0.73, 11.59, 24.29], [-0.73, 13.75, 26.2], [0.73, 12.05, 28.11], [3.67, 10.28, 3.02], [3.67, 8.12, 4.94], [2.2, 9.8, 6.85], [3.67, 11.49, 8.76], [3.67, 9.32, 10.67], [2.21, 11.02, 12.58], [5.14, 8.83, 14.52], [2.22, 10.64, 16.64], [3.68, 8.96, 18.54], [3.67, 11.11, 20.47], [5.14, 9.43, 22.38], [3.67, 7.74, 24.29], [3.67, 9.9, 26.2], [5.14, 8.21, 28.11], [2.2, 14.13, 3.02], [2.2, 11.97, 4.94], [0.74, 13.65, 6.85], [2.2, 15.33, 8.76], [2.2, 13.17, 10.67], [0.74, 14.86, 12.58], [3.68, 12.65, 14.58], [0.73, 14.48, 16.65], [2.2, 12.8, 18.55], [2.2, 14.96, 20.47], [3.67, 13.27, 22.38], [2.2, 11.59, 24.29], [2.2, 13.75, 26.2], [3.67, 12.05, 28.11], [2.2, 0.95, 3.37], [0.73, 2.64, 5.26], [0.74, 0.47, 7.17], [-0.73, 2.15, 9.08], [2.2, -0.01, 10.99], [0.73, 1.67, 12.92], [2.2, 0.8, 16.96], [-0.73, 2.91, 18.87], [0.73, 1.22, 20.78], [0.74, 3.38, 22.7], [2.2, 1.69, 24.61], [-0.73, 3.85, 26.52], [0.73, 2.16, 28.45], [0.73, 4.79, 3.37], [-0.73, 6.48, 5.26], [-0.73, 4.32, 7.17], [-2.2, 6.0, 9.08], [0.73, 3.84, 10.99], [-0.73, 5.5, 12.94], [-2.2, 7.28, 14.66], [0.73, 4.65, 16.93], [-2.2, 6.75, 18.9], [-0.73, 5.06, 20.79], [-0.73, 7.22, 22.7], [0.74, 5.54, 24.61], [-2.2, 7.69, 26.52], [-0.73, 6.01, 28.45], [-0.73, 8.64, 3.37], [-2.2, 10.33, 5.26], [-2.2, 8.16, 7.17], [-3.67, 9.84, 9.08], [-0.73, 7.68, 10.99], [-2.2, 9.36, 12.92], [-3.64, 11.14, 14.65], [-0.73, 8.5, 16.97], [-3.67, 10.6, 18.89], [-2.2, 8.91, 20.79], [-2.2, 11.07, 22.7], [-0.73, 9.38, 24.61], [-3.67, 11.54, 26.52], [-2.2, 9.85, 28.45], [3.67, 4.79, 3.37], [2.2, 6.48, 5.26], [2.2, 4.32, 7.17], [0.73, 6.0, 9.08], [3.67, 3.84, 10.99], [2.21, 5.52, 12.91], [0.73, 7.28, 14.66], [3.67, 4.65, 16.97], [0.74, 6.75, 18.9], [2.2, 5.06, 20.79], [2.2, 7.22, 22.7], [3.67, 5.54, 24.61], [0.73, 7.69, 26.52], [2.2, 6.01, 28.45], [2.2, 8.64, 3.37], [0.73, 10.33, 5.26], [0.73, 8.16, 7.17], [-0.73, 9.84, 9.08], [2.2, 7.68, 10.99], [0.74, 9.36, 12.92], [-0.73, 11.14, 14.65], [2.21, 8.49, 16.97], [-0.73, 10.6, 18.9], [0.74, 8.91, 20.79], [0.74, 11.07, 22.7], [2.2, 9.38, 24.61], [-0.73, 11.54, 26.52], [0.73, 9.85, 28.45], [0.73, 12.48, 3.37], [-0.73, 14.17, 5.26], [-0.73, 12.01, 7.17], [-2.2, 13.69, 9.08], [0.74, 11.53, 10.99], [-0.73, 13.21, 12.91], [-2.21, 14.97, 14.66], [0.73, 12.34, 16.97], [-2.2, 14.44, 18.9], [-0.73, 12.75, 20.79], [-0.73, 14.92, 22.7], [0.74, 13.23, 24.61], [-2.2, 15.38, 26.52], [-0.73, 13.7, 28.45], [5.14, 8.64, 3.37], [3.67, 10.33, 5.26], [3.67, 8.16, 7.17], [2.2, 9.84, 9.08], [5.14, 7.68, 10.98], [3.68, 9.36, 12.92], [2.17, 11.14, 14.65], [5.14, 8.48, 16.96], [2.2, 10.6, 18.89], [3.67, 8.91, 20.78], [3.67, 11.07, 22.7], [5.14, 9.38, 24.61], [2.2, 11.54, 26.52], [3.67, 9.85, 28.45], [3.67, 12.48, 3.37], [2.2, 14.17, 5.26], [2.2, 12.01, 7.17], [0.74, 13.69, 9.08], [3.68, 11.53, 10.99], [2.2, 13.21, 12.91], [0.74, 14.97, 14.66], [3.68, 12.34, 16.93], [0.73, 14.44, 18.9], [2.2, 12.75, 20.79], [2.2, 14.91, 22.7], [3.67, 13.23, 24.61], [0.73, 15.38, 26.52], [2.2, 13.7, 28.45]], "top_of_the_easiest_route_A": [[2.2, 0.92, 1.12], [-0.73, 2.7, 30.06], [0.73, 4.76, 1.12], [-2.2, 6.55, 30.06], [-0.73, 8.61, 1.12], [-3.67, 10.39, 30.06], [3.67, 4.76, 1.12], [0.73, 6.55, 30.06], [2.2, 8.61, 1.12], [-0.73, 10.39, 30.06], [0.73, 12.45, 1.12], [-2.2, 14.24, 30.06], [5.14, 8.61, 1.12], [2.2, 10.39, 30.06], [3.67, 12.45, 1.12], [0.73, 14.24, 30.06], [-0.73, 3.06, 1.44], [2.2, 0.39, 30.19], [-2.2, 6.9, 1.44], [0.73, 4.24, 30.19], [-3.67, 10.75, 1.44], [-0.73, 8.08, 30.19], [0.73, 6.9, 1.44], [3.67, 4.24, 30.19], [-0.73, 10.75, 1.44], [2.2, 8.08, 30.19], [-2.2, 14.59, 1.44], [0.73, 11.93, 30.19], [2.2, 10.75, 1.44], [5.14, 8.08, 30.19], [0.73, 14.59, 1.44], [3.67, 11.93, 30.19], [0.74, 2.59, 3.02], [0.74, 0.42, 4.94], [-0.72, 2.1, 6.85], [0.75, 3.78, 8.76], [0.76, 1.61, 10.67], [-0.7, 3.28, 12.58], [2.22, 1.13, 14.51], [-0.78, 3.03, 16.58], [0.68, 1.3, 18.52], [0.7, 3.44, 20.46], [2.18, 1.75, 22.38], [0.72, 0.06, 24.29], [0.72, 2.22, 26.2], [2.2, 0.52, 28.11], [-0.73, 6.43, 3.02], [-0.72, 4.27, 4.94], [-2.19, 5.95, 6.86], [-0.71, 7.62, 8.77], [-0.71, 5.45, 10.69], [-2.18, 7.14, 12.6], [0.71, 4.95, 14.58], [-2.24, 6.81, 16.65], [-0.77, 5.14, 18.55], [-0.76, 7.29, 20.47], [0.71, 5.6, 22.38], [-0.75, 3.91, 24.29], [-0.75, 6.06, 26.2], [0.73, 4.36, 28.11], [-2.2, 10.28, 3.02], [-2.19, 8.11, 4.94], [-3.65, 9.79, 6.85], [-2.18, 11.47, 8.76], [-2.17, 9.3, 10.68], [-3.66, 11.0, 12.58], [-0.71, 8.82, 14.53], [-3.72, 10.66, 16.63], [-2.24, 8.98, 18.55], [-2.23, 11.13, 20.47], [-0.76, 9.44, 22.38], [-2.22, 7.75, 24.29], [-2.22, 9.91, 26.2], [-0.74, 8.21, 28.11], [2.21, 6.43, 3.02], [2.21, 4.27, 4.94], [0.75, 5.95, 6.85], [2.22, 7.62, 8.76], [2.23, 5.45, 10.66], [0.75, 7.13, 12.58], [3.68, 4.98, 14.52], [0.7, 6.81, 16.66], [2.17, 5.13, 18.55], [2.18, 7.29, 20.47], [3.65, 5.6, 22.38], [2.18, 3.91, 24.29], [2.19, 6.06, 26.2], [3.66, 4.36, 28.11], [0.74, 10.28, 3.02], [0.74, 8.11, 4.94], [-0.72, 9.79, 6.86], [0.76, 11.47, 8.77], [0.77, 9.3, 10.68], [-0.68, 11.0, 12.59], [2.25, 8.73, 14.5], [-0.78, 10.66, 16.65], [0.7, 8.98, 18.55], [0.7, 11.13, 20.48], [2.18, 9.44, 22.38], [0.72, 7.75, 24.29], [0.72, 9.91, 26.2], [2.2, 8.21, 28.11], [-0.73, 14.12, 3.02], [-0.72, 11.96, 4.94], [-2.19, 13.64, 6.85], [-0.71, 15.31, 8.76], [-0.7, 13.14, 10.66], [-2.18, 14.82, 12.54], [0.73, 12.71, 14.57], [-2.24, 14.49, 16.65], [-0.77, 12.82, 18.55], [-0.76, 14.99, 20.47], [0.71, 13.29, 22.38], [-0.75, 11.6, 24.29], [-0.75, 13.76, 26.2], [0.73, 12.06, 28.11], [3.68, 10.28, 3.02], [3.68, 8.11, 4.94], [2.22, 9.79, 6.85], [3.69, 11.47, 8.76], [3.7, 9.3, 10.66], [2.29, 10.96, 12.64], [5.16, 8.77, 14.49], [2.09, 10.71, 16.68], [3.64, 8.99, 18.52], [3.64, 11.13, 20.46], [5.12, 9.44, 22.37], [3.65, 7.75, 24.29], [3.66, 9.91, 26.2], [5.13, 8.21, 28.11], [2.21, 14.12, 3.02], [2.21, 11.96, 4.94], [0.75, 13.64, 6.85], [2.23, 15.31, 8.76], [2.23, 13.14, 10.69], [0.77, 14.83, 12.57], [3.7, 12.61, 14.59], [0.7, 14.5, 16.67], [2.17, 12.84, 18.57], [2.17, 14.99, 20.47], [3.65, 13.29, 22.38], [2.18, 11.6, 24.29], [2.19, 13.76, 26.2], [3.66, 12.06, 28.11], [2.21, 0.94, 3.37], [0.75, 2.63, 5.26], [0.75, 0.46, 7.17], [-0.71, 2.13, 9.08], [2.23, -0.03, 11.0], [0.76, 1.64, 12.91], [2.16, 0.83, 16.96], [-0.77, 2.94, 18.85], [0.7, 1.24, 20.78], [0.71, 3.39, 22.7], [2.18, 1.7, 24.61], [-0.74, 3.86, 26.52], [0.73, 2.17, 28.45], [0.74, 4.79, 3.37], [-0.72, 6.47, 5.26], [-0.72, 4.3, 7.17], [-2.18, 5.98, 9.09], [0.76, 3.81, 10.99], [-0.72, 5.48, 12.94], [-2.19, 7.3, 14.66], [0.7, 4.66, 16.93], [-2.23, 6.78, 18.9], [-0.76, 5.08, 20.78], [-0.76, 7.24, 22.7], [0.72, 5.55, 24.61], [-2.21, 7.7, 26.52], [-0.74, 6.01, 28.45], [-0.73, 8.63, 3.37], [-2.19, 10.32, 5.26], [-2.18, 8.15, 7.18], [-3.65, 9.82, 9.08], [-0.71, 7.66, 11.0], [-2.17, 9.35, 12.92], [-3.64, 11.14, 14.65], [-0.76, 8.51, 16.97], [-3.71, 10.62, 18.89], [-2.23, 8.93, 20.79], [-2.22, 11.08, 22.7], [-0.75, 9.39, 24.61], [-3.68, 11.55, 26.52], [-2.21, 9.86, 28.45], [3.68, 4.79, 3.37], [2.21, 6.47, 5.26], [2.22, 4.3, 7.17], [0.75, 5.98, 9.08], [3.7, 3.81, 10.99], [2.23, 5.49, 12.89], [0.71, 7.24, 14.66], [3.64, 4.66, 16.97], [0.71, 6.78, 18.9], [2.17, 5.08, 20.79], [2.18, 7.24, 22.7], [3.65, 5.55, 24.61], [0.72, 7.7, 26.52], [2.2, 6.01, 28.45], [2.21, 8.63, 3.37], [0.75, 10.32, 5.26], [0.75, 8.15, 7.17], [-0.71, 9.82, 9.09], [2.23, 7.66, 10.98], [0.78, 9.34, 12.93], [-0.73, 11.15, 14.66], [2.17, 8.52, 16.94], [-0.77, 10.62, 18.9], [0.71, 8.93, 20.79], [0.71, 11.08, 22.7], [2.19, 9.39, 24.61], [-0.74, 11.55, 26.52], [0.73, 9.86, 28.45], [0.74, 12.48, 3.37], [-0.72, 14.16, 5.26], [-0.72, 11.99, 7.17], [-2.18, 13.67, 9.07], [0.78, 11.5, 11.01], [-0.71, 13.19, 12.89], [-2.19, 14.92, 14.64], [0.7, 12.36, 16.96], [-2.23, 14.47, 18.89], [-0.76, 12.77, 20.79], [-0.76, 14.93, 22.7], [0.72, 13.24, 24.61], [-2.21, 15.39, 26.52], [-0.74, 13.7, 28.45], [5.14, 8.63, 3.37], [3.68, 10.32, 5.26], [3.69, 8.15, 7.17], [2.22, 9.83, 9.08], [5.17, 7.65, 10.97], [3.74, 9.3, 12.85], [2.96, 10.65, 14.88], [5.09, 8.52, 16.9], [2.18, 10.64, 18.9], [3.64, 8.93, 20.77], [3.65, 11.08, 22.7], [5.12, 9.4, 24.61], [2.19, 11.55, 26.52], [3.66, 9.86, 28.45], [3.68, 12.48, 3.37], [2.22, 14.16, 5.26], [2.22, 11.99, 7.17], [0.76, 13.67, 9.08], [3.7, 11.49, 11.01], [2.23, 13.17, 12.94], [0.75, 14.95, 14.65], [3.64, 12.39, 16.95], [0.7, 14.48, 18.9], [2.17, 12.78, 20.79], [2.18, 14.93, 22.7], [3.65, 13.24, 24.61], [0.72, 15.39, 26.52], [2.2, 13.7, 28.45]]}, "run_times": ["search for forms and paths on the learned potential PET-MAD (255 atoms): 5,303 s on 16 vCPUs (AMD EPYC).", "r²SCAN relaxations of forms, paths and saddles in the DFT code, 10 runs (255 atoms): 1,588 to 5,109 s each on 16 vCPUs (AMD EPYC, AMD EPYC 9755, Intel Xeon, Intel Xeon 6975P-C).", "search for forms and paths on the learned potential PET-MAD, 5 runs (127 to 255 atoms): 3 to 649 s each on 8 vCPUs (AMD EPYC, Intel Xeon).", "r²SCAN single point, with a search for lower electronic states, in the DFT code, 14 runs (127 to 255 atoms): 55 to 106 s each on one H100.", "PBEsol stresses of the perfect crystal, for its lattice, in the DFT code (2 atoms): 7 s on 16 vCPUs (AMD EPYC).", "PBEsol single point, with a search for lower electronic states, in the DFT code, 3 runs (255 atoms): 51 to 58 s each on one H100.", "RPBE stresses of the perfect crystal, for its lattice, in the DFT code (2 atoms): 10 s on 16 vCPUs (AMD EPYC).", "RPBE single point, with a search for lower electronic states, in the DFT code, 3 runs (255 atoms): 47 to 54 s each on one H100.", "r²SCAN single point, with a search for lower electronic states, in the DFT code (256 atoms): 68 s on one H200.", "PBEsol single point, with a search for lower electronic states, in the DFT code (256 atoms): 47 s on one H200.", "RPBE single point, with a search for lower electronic states, in the DFT code (256 atoms): 43 s on one H200.", "r²SCAN relaxations of forms, paths and saddles in the DFT code, 3 runs (127 atoms): 1,222 to 2,364 s each on 8 vCPUs (AMD EPYC, AMD EPYC 9755, Intel Xeon).", "r²SCAN single point, with a search for lower electronic states, in the DFT code, 3 runs (127 to 128 atoms): 468 to 684 s each on 16 vCPUs (AMD EPYC, Intel Xeon).", "PBEsol single point, with a search for lower electronic states, in the DFT code, 3 runs (127 to 128 atoms): 308 to 661 s each on 16 vCPUs (AMD EPYC, Intel Xeon).", "RPBE single point, with a search for lower electronic states, in the DFT code, 3 runs (127 to 128 atoms): 261 to 542 s each on 16 vCPUs (AMD EPYC, Intel Xeon)."]}